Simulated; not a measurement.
{"material": "amorphous Si₃₈Sc₂₇Ta₂₇Al₈ oxynitride with 23% N", "family": "silicate, aluminate and oxynitride glasses", "design": {"Al": 8, "Mg": 0, "Sr": 0, "La": 0, "Y": 0, "Sc": 27, "Ta": 27, "Ti": 0, "nitrogen": 23}, "nominal_atomic_percent": {"Si": 13.78, "Sc": 9.79, "Ta": 9.79, "Al": 2.9, "O": 49.08, "N": 14.66}, "method": "One small cell of this glass, which a learned potential quenched from the melt. r²SCAN in the DFT code relaxed the atoms without spin, in a cell whose volume the potential had set, and HSE06 was run on the result. A gap lies between a cell's highest filled and lowest empty levels at Γ, so tail and defect states count. The formation energy is from the elements' crystals and O₂ and N₂ molecules, with no correction. The quench is many orders of magnitude faster than any real melt's, and the glass has no hydrogen or pores, so a deposited film may be denser or lighter. This composition may crystallise, unmix or lose nitrogen when it is really melted.", "check_against_measurements": "None of these values has been checked against measurements.", "atoms_in_the_cell": {"Al": 2, "N": 12, "O": 39, "Sc": 8, "Si": 11, "Ta": 8}, "shows_crystalline_order": false, "formation_energy_ev_per_atom": -2.627, "r2scan_gap_ev": 3.01, "hse06_gap_ev": 3.885, "relaxation": {"converged": true, "steps": 11, "energy_change_ev": -0.366, "largest_force_left_ev_per_angstrom": 0.058}, "structure_from_the_learned_potential": {"cubic_cell_side_angstrom": 10.198, "positions_angstrom": {"Al": [[1.226, 2.086, 6.627], [5.957, 8.593, 3.987]], "N": [[0.739, 8.353, 8.951], [5.36, 5.973, 5.715], [4.288, 7.995, 4.327], [2.581, 2.533, 5.425], [7.999, 4.64, 6.908], [9.686, 6.997, 1.212], [7.499, 5.586, 0.968], [5.975, 10.092, 2.913], [5.99, 9.521, 8.409], [2.275, 3.506, 2.788], [6.654, 6.744, 8.162], [4.151, 2.016, 8.692]], "O": [[8.945, 3.742, 10.146], [4.757, 2.255, 3.772], [0.559, 4.226, 4.99], [7.069, 8.413, 5.396], [5.119, 3.308, 6.164], [1.122, 9.887, 1.326], [0.318, 1.158, 3.319], [4.789, 0.792, 5.946], [9.527, 6.059, 8.811], [1.505, 0.607, 7.689], [8.747, 9.419, 7.341], [3.726, 3.999, 0.247], [9.036, 7.079, 6.154], [8.128, 1.574, 2.808], [4.168, 7.652, 7.939], [5.753, 7.749, 0.238], [3.662, 4.809, 7.944], [3.312, 5.854, 1.997], [3.182, 9.981, 9.61], [3.043, 5.207, 4.879], [2.675, 9.333, 5.974], [9.743, 9.252, 5.004], [1.711, 6.684, 6.706], [8.262, 9.116, 2.302], [0.774, 3.493, 7.684], [6.423, 7.184, 2.964], [1.978, 1.87, 0.213], [4.15, 1.339, 1.389], [5.98, 3.894, 8.695], [8.348, 8.405, 9.798], [9.239, 4.09, 2.94], [7.589, 2.647, 5.088], [7.507, 1.661, 7.896], [9.726, 0.959, 9.48], [1.135, 4.549, 0.64], [1.628, 8.35, 3.761], [3.259, 0.166, 3.44], [7.24, 0.575, 0.5], [9.936, 1.816, 5.753]], "Sc": [[0.975, 8.714, 6.787], [1.949, 1.481, 2.334], [0.397, 2.926, 9.515], [4.068, 10.159, 7.574], [4.471, 6.145, 3.576], [0.067, 9.198, 2.968], [0.04, 5.261, 6.808], [7.58, 5.044, 9.117]], "Si": [[2.098, 3.902, 4.46], [2.64, 4.514, 1.432], [9.731, 7.431, 9.703], [4.667, 0.901, 2.898], [3.542, 1.332, 10.057], [2.962, 8.967, 4.39], [4.362, 3.675, 8.943], [7.41, 0.34, 2.101], [8.587, 8.683, 5.925], [5.608, 7.908, 8.789], [4.245, 2.192, 5.355]], "Ta": [[7.354, 7.426, 1.288], [9.396, 5.034, 1.342], [7.088, 6.339, 6.408], [7.69, 0.016, 8.89], [6.889, 3.044, 6.784], [1.126, 10.08, 9.615], [9.265, 2.473, 4.126], [3.617, 6.164, 6.68]]}}, "structure_relaxed_by_dft": {"cubic_cell_side_angstrom": 10.198, "positions_angstrom": {"Al": [[1.219, 2.067, 6.634], [5.976, 8.588, 3.974]], "N": [[0.694, 8.378, 8.905], [5.392, 5.99, 5.725], [4.317, 8.012, 4.371], [2.575, 2.561, 5.452], [8.006, 4.664, 6.94], [9.764, 7.097, 1.271], [7.54, 5.665, 0.93], [5.992, 10.1, 2.924], [5.978, 9.549, 8.383], [2.275, 3.507, 2.802], [6.678, 6.764, 8.189], [4.096, 2.021, 8.716]], "O": [[8.948, 3.737, 10.175], [4.765, 2.238, 3.812], [0.556, 4.251, 4.997], [7.104, 8.324, 5.362], [5.132, 3.287, 6.172], [1.034, 9.836, 1.307], [0.302, 1.324, 3.305], [4.7, 0.775, 5.991], [9.532, 6.026, 8.971], [1.615, 0.633, 7.709], [8.714, 9.484, 7.252], [3.706, 4.018, 0.249], [9.097, 7.095, 6.272], [8.105, 1.624, 2.803], [4.151, 7.661, 7.932], [5.713, 7.786, 0.214], [3.641, 4.782, 7.925], [3.32, 5.863, 2.026], [3.181, 9.993, 9.665], [3.08, 5.202, 4.9], [2.582, 9.288, 5.933], [9.772, 9.116, 4.883], [1.709, 6.617, 6.703], [8.261, 9.116, 2.279], [0.759, 3.485, 7.703], [6.4, 7.184, 2.93], [1.958, 1.861, 0.278], [4.157, 1.354, 1.421], [5.958, 3.918, 8.733], [8.324, 8.413, 9.764], [9.259, 4.202, 2.914], [7.576, 2.626, 5.086], [7.482, 1.71, 7.913], [9.77, 0.972, 9.43], [1.141, 4.576, 0.667], [1.711, 8.233, 3.663], [3.261, 0.163, 3.468], [7.262, 0.546, 0.491], [9.93, 1.851, 5.731]], "Sc": [[0.941, 8.562, 6.74], [1.923, 1.463, 2.374], [0.404, 2.922, 9.545], [3.932, 0.007, 7.583], [4.473, 6.175, 3.581], [0.1, 8.754, 2.73], [0.066, 5.243, 6.83], [7.587, 4.992, 9.166]], "Si": [[2.104, 3.912, 4.466], [2.646, 4.522, 1.457], [9.726, 7.465, 9.728], [4.671, 0.896, 2.915], [3.521, 1.345, 10.108], [2.955, 8.938, 4.363], [4.361, 3.668, 8.965], [7.436, 0.348, 2.107], [8.617, 8.665, 5.866], [5.584, 7.938, 8.771], [4.225, 2.185, 5.375]], "Ta": [[7.305, 7.489, 1.254], [9.445, 5.097, 1.306], [7.095, 6.364, 6.449], [7.678, 0.044, 8.846], [6.909, 3.061, 6.742], [1.132, 10.075, 9.605], [9.293, 2.532, 4.098], [3.674, 6.143, 6.676]]}}, "run_times": ["a learned potential's quench at 7 K/ps in LAMMPS, 4 melts to a run, 4 runs (400 to 403 atoms): 3,195 to 3,935 s each on 4 vCPUs (AMD EPYC).", "a learned potential's quench of 6 small cells in LAMMPS (80 atoms): 188 s on 4 vCPUs (AMD EPYC).", "r²SCAN relaxation, 6 runs (77 to 80 atoms): 20 to 128 s each on 16 vCPUs (AMD EPYC, Intel Xeon).", "r²SCAN single point, 6 runs (77 to 80 atoms): 9 to 13 s each on 16 vCPUs (AMD EPYC, Intel Xeon).", "HSE06 single point, 6 runs (77 to 80 atoms): 15 to 26 s each on 16 vCPUs (AMD EPYC, Intel Xeon)."]}